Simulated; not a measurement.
{"reaction": "Ti(OH)2Cl2 + H2O → Ti(OH)3Cl + HCl", "what": "Protolysis in the gas: the OH of H2O takes the place of Cl on Ti, and that leaves with its H.", "about": "One reaction of two uncharged molecules in the gas. The first is a precursor for atomic layer or chemical vapour deposition, a fragment of one or the product of its earlier exchanges, and the other a co-reactant, etchant, by-product or radical that it may meet. Such reactions run where doses overlap, and are only analogues of those on a surface. The reaction was listed by rule, so the same pair may react faster in another way, and its molecules may never have been made. Each is taken as a monomer, though some, such as BH3 and many of Al's, dimerise. Formulas show which atoms are joined, and no multiple bonds.", "method": {"program": "PySCF 2.15.1, in Gaussian basis sets with density fitting. Elements beyond Kr have scalar-relativistic core potentials, and lighter ones no relativity.", "search": "The learned potential OrbMol-v2 searched each molecule's shapes, conformers and spins. It sought the path from random guesses with the bonds half made, and by drawing the free molecules together, and followed each saddle down on both sides. Isomers of one complex are taken to interconvert freely.", "structures": "The lowest few forms of each molecule and the lowest path's saddles were relaxed in ωB97X-D3(BJ), in def2-TZVP with def2-SVP on C and H. So were that path's intermediates, and the reactants' complex and the deepest one where the potential binds them by over 34 kJ/mol, in one whole spin. That functional also gave the harmonic vibrations (by finite differences), the dipoles, the Mayer bond orders and the Hirshfeld charges, whose free atoms are spherical, spin-restricted Hartree–Fock ones.", "energies": "Single points on those structures in def2-TZVPD, with no counterpoise correction. ωB97M-V is the main method, and each molecule has the spin that is lowest in it. Open shells are unrestricted, and so is a singlet saddle, pair's complex or molecule with a partly filled d shell, where ωB97X-D3(BJ) finds that lower. Those states were tested for stability only in that functional, from which the others start. The d⁰ molecules of Cr, Ru and Os were tested too, unless a doubt says otherwise, but are taken as open shells only where all four functionals prefer that by 8 kJ/mol or more, since exact exchange favours it. Other singlet molecules are restricted and untested. r²SCAN has no exact exchange, and usually puts barriers too low. Spin–orbit coupling is left out, but for the levels of free O, OH and halogen atoms, which are from separate first-order PBE0 runs in our DFT code.", "CCSD(T)": "On restricted Hartree–Fock orbitals with a frozen core, in def2-TZVPP, plus MP2's change on going to def2-QZVPP. It isn't extrapolated to a complete basis. Transition metals' outer s and p shells, and the d shells of Ga to Br and In to I, are correlated in these valence bases with no counterpoise correction, which overbinds their saddles and complexes (by up to 26 kJ/mol, or 39%, in a few tests in MP2).", "thermal_terms": "Ideal gases at 1 bar, of rigid rotors with unscaled harmonic vibrations, each in one conformer. The entropy of modes under about 100 cm⁻¹ is damped by Grimme's formula. All the methods share these terms.", "rates": "Transition-state theory from the free reactants over each saddle, with Eckart's tunnelling. That is in series with their meeting, as hard spheres 5 Å across, and with the products' parting, by detailed balance with such a meeting (or for a single product, with its falling apart at kT/h). They're forward rates, in the limit of high pressure, with any complex in a steady state. An error of 10 kJ/mol changes one eightfold at 300 °C. The shared entropies' error can be tenfold too, and isn't in the spread."}, "known_errors": ["Against measurements on small molecules, ωB97M-V missed three of our five marks. Its reaction enthalpies are off by 7 kJ/mol on average (8%) in 27 cases with no transition metal, which passed, and by 20 (24%) in 14 with one, which missed. Its 16 rates of abstraction are off threefold on average, which passed. Its 12 other rates are off twentyfold, and their changes between like cases by 106%, which missed. The worst are its only two of transition metals: Ti(NMe2)4 with NH3 is ten million times too slow, for no known reason, and Fe(CO)4 with H2, which changes spin, 20,000 times too fast. Its 20 activation energies are off by 7 kJ/mol (42%), which missed. In that order CCSD(T), which lacks that Ti case, is off by 6%, 16%, elevenfold, eightfold and 21%. Four more cases have no calculated rate. Nearly all the rates are of silanes and germanes, and none is of Mo, W, Ru, Rh or Ir, nor of an exchange between centres, a silylation, an addition to an oxo or a transfer of O.", "In 47 random cases with a rate, most of them small, a separate search from other random starts gave one over ten times higher in 1 (2%), by 300,000 times, and over ten times lower in 2.", "DFT refines only the potential's lowest saddle for a stage, unless that fails. "], "molecules": {"Ti(OH)2Cl2": {"spin": "singlet", "reacting_bonds": ["Ti–Cl 2.20 Å, order 1.07"], "dipole_D": 0.87, "symmetry_number": 2}, "H2O": {"spin": "singlet", "reacting_bonds": ["H–O 0.96 Å, order 1.00"], "dipole_D": 2.05, "symmetry_number": 2}, "Ti(OH)3Cl": {"spin": "singlet", "reacting_bonds": ["Ti–O 1.78 Å, order 1.10"], "dipole_D": 3.62, "symmetry_number": 3}, "HCl": {"spin": "singlet", "reacting_bonds": ["H–Cl 1.28 Å, order 0.99"], "dipole_D": 1.26, "symmetry_number": 1}}, "reaction_enthalpy_at_298_K_kJ_mol": {"ωB97M-V": 17.0, "PW6B95-D3(BJ)": 22.2, "PBE0-D3(BJ)": 23.7, "r²SCAN-D4": 22.2, "CCSD(T)": 20.1, "range": "6.7 kJ/mol, 32% of their mean size", "signs": "agree"}, "of_which_zero_point_kJ_mol": -8.1, "reaction_entropy_at_298_K_J_mol_K": 0.8, "ωB97M-V_reaction_free_energy_at_1_bar_kJ_mol": {"100 °C": 16.5, "200 °C": 16.1, "300 °C": 15.4, "400 °C": 14.6}, "paths": [{"whole_spin": "singlet", "tries": 276, "path": "The lowest found. A lower one may exist.", "stages": [{"saddle_between": "the reactants' complex and the products' complex, by descents in DFT", "imaginary_mode_cm-1": "691i", "enthalpy_over_the_free_reactants_at_298_K_kJ_mol": {"ωB97M-V": 25.2, "PW6B95-D3(BJ)": 28.8, "PBE0-D3(BJ)": 20.6, "r²SCAN-D4": 12.5, "CCSD(T)": 29.2, "range": "16.7 kJ/mol, 72% of their mean size", "signs": "agree"}, "of_which_zero_point_kJ_mol": -4.0, "entropy_at_298_K_J_mol_K": -147.6, "parting": ["Ti–Cl 2.98 Å, order 0.32", "H–O 1.24 Å, order 0.38"], "forming": ["Ti–O 1.93 Å, order 0.70", "H–Cl 1.52 Å, order 0.55"], "charge_on_the_first_reactants_atoms_e": -0.07, "structure_Å": "Ti 0.00 0.00 0.00; Cl 1.02 0.97 1.68; Cl -1.77 -0.66 -2.31; O -0.92 -1.35 0.68; H -1.41 -1.99 0.15; O 1.20 -0.45 -1.21; H 1.00 -0.90 -2.04; O -1.17 1.38 -0.66; H -1.68 0.63 -1.51; H -1.75 1.95 -0.14"}], "lowest_complexes_found": [{"what": "the reactants' complex", "enthalpy_over_the_free_reactants_at_298_K_kJ_mol": {"ωB97M-V": -39.6, "PW6B95-D3(BJ)": -37.0, "PBE0-D3(BJ)": -36.4, "r²SCAN-D4": -40.9, "range": "4.5 kJ/mol, 12% of their mean size", "signs": "agree"}, "entropy_at_298_K_J_mol_K": -142.8, "parting": ["Ti–Cl 2.25 Å, order 0.95", "H–O 0.97 Å, order 0.96"], "forming": ["Ti–O 2.38 Å, order 0.29", "H–Cl 2.55 Å, order 0.03"], "charge_on_the_first_reactants_atoms_e": -0.16}]}], "rates": {"°C": [100, 200, 300, 400], "log10_rate_constant_cm3_per_molecule_and_s": {"ωB97M-V": [-17.5, -16.7, -16.1, -15.6], "PW6B95-D3(BJ)": [-18.0, -17.1, -16.4, -15.9], "PBE0-D3(BJ)": [-17.0, -16.2, -15.7, -15.3], "r²SCAN-D4": [-15.9, -15.4, -15.0, -14.7], "CCSD(T)": [-18.1, -17.1, -16.5, -16.0], "range": [2.2, 1.7, 1.5, 1.3]}, "ωB97M-V_log10_chance_per_collision": [-8.3, -7.5, -6.9, -6.5], "ωB97M-V_limited_at_300_°C_by": "a saddle", "ωB97M-V_tunnelling_factor_at_the_highest_saddle": [1.4, 1.2, 1.2, 1.1]}, "run_times": ["search over shapes, conformers and spins, with the learned potential OrbMol-v2, 4 runs (2 to 8 atoms): 10 to 35 s each on 4 vCPUs (AMD EPYC, Intel Xeon).", "ωB97X-D3(BJ) relaxations and vibrations, and single points in four functionals, in PySCF, 2 runs (7 to 8 atoms): 207 to 433 s each on 8 vCPUs (AMD EPYC, Intel Xeon).", "ωB97X-D3(BJ) relaxations and vibrations, and single points in four functionals, in PySCF, 2 runs (2 to 3 atoms): 8 to 18 s each on 4 vCPUs (AMD EPYC).", "search for a reaction's path, with the learned potential OrbMol-v2, 2 runs (10 atoms): 238 to 451 s each on 16 vCPUs (AMD EPYC).", "ωB97X-D3(BJ) saddle search and vibrations, and single points in four functionals, in PySCF (10 atoms): 1,601 s on 8 vCPUs (AMD EPYC).", "ωB97X-D3(BJ) relaxation of a complex, its vibrations, and single points in four functionals, in PySCF (10 atoms): 1,007 s on 8 vCPUs (AMD EPYC).", "CCSD(T) in a triple-zeta basis, and MP2 in that and a quadruple-zeta one, in PySCF (10 atoms): 1,354 s on 16 vCPUs (AMD EPYC).", "CCSD(T) in a triple-zeta basis, and MP2 in that and a quadruple-zeta one, in PySCF, 2 runs (7 to 8 atoms): 402 to 630 s each on 8 vCPUs (AMD EPYC, Intel Xeon).", "CCSD(T) in a triple-zeta basis, and MP2 in that and a quadruple-zeta one, in PySCF, 2 runs (2 to 3 atoms): 4 to 5 s each on 4 vCPUs (AMD EPYC)."]}